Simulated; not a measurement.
{"series": "The size of Be on a site of B in crystals with a gap, at the charge -1", "what_changes": "the host", "about": "These values are gathered from the members' own records, and the series may have further members that aren't given here. A pair of members is compared in the methods that have both. The methods disagree on it if two put it in opposite orders, each by more than any stated margin, and it's otherwise too close to tell if one is within that margin. Signs are counted likewise. A percentage is null where the mean size is within the margin. Agreement between methods doesn't show that they're right.", "quantities": [{"quantity": "the relaxation volume with the Fermi level tied to the valence band's edge, in Å³", "methods_and_checks": ["Plane-wave PAW DFT, from supercells' stresses, with each method on its own lattice. Against measurements, and as a share of their mean size, HSE06 missed the volumes of 12 dopants in Si, Ge, GaAs and diamond by 20% on average, the pressure shifts of 16 levels in Si, Ge, GaAs and InP by 19%, and the traceless dipoles of 6 defects in Si and diamond by 26%, with every clear sign right. Most of those levels' shifts are largely the band's own. No other host was checked, and so no oxide or nitride."], "members": [{"member": "zinc-blende BAs", "HSE06": 5.4, "DD-r²SCAN": 5.4, "r²SCAN": 5.4}, {"member": "zinc-blende BN", "HSE06": 2.7, "DD-r²SCAN": 2.7, "r²SCAN": 2.7}], "agreement": {"margin": 0.7, "all methods": {"on_each_member's_sign": {"agree": 2, "disagree": 0}, "on_each_pair's_order": {"agree": 1, "disagree": 0}}, "DD-r²SCAN against HSE06": {"on_each_member's_sign": {"agree": 2, "disagree": 0}, "on_each_pair's_order": {"agree": 1, "disagree": 0}, "mean_difference": 0.0, "mean_absolute_difference_as_percent_of_the_mean_size": 0.0, "mean_absolute_difference_in_changes_between_members_as_percent_of_their_mean_size": 0.0}, "r²SCAN against HSE06": {"on_each_member's_sign": {"agree": 2, "disagree": 0}, "on_each_pair's_order": {"agree": 1, "disagree": 0}, "mean_difference": 0.0, "mean_absolute_difference_as_percent_of_the_mean_size": 0.0, "mean_absolute_difference_in_changes_between_members_as_percent_of_their_mean_size": 0.0}}}]}